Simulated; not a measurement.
{"material": "Pnma ScAlO₃(110) on R-3c Ga₂O₃(0001)", "family": "junctions of semiconductors and insulators", "design": {"substrate": "Ga2O3 R-3c", "film": "ScAlO3", "fit": 1}, "method": "One abrupt interface between two stoichiometric slabs in vacuum, at 0 K, with the film strained to the substrate. Indices are on the axes of each space group's standard setting. Each crystal was relaxed beforehand in r²SCAN+rVV10 in VASP. The learned potential PET-MAD ranked its faces and endings, and with D3 chose the arrangement, and but for magnetic metals and some other magnets set the film's thinning and inner displacements and each slab's far face, which DFT holds as they are. r²SCAN+rVV10 in our DFT code (PAW, 480 eV, dipole correction) relaxed up to 6 Å on each side of the interface, and the same atoms of each slab alone, for up to three pairs of endings. The values are those of the pair with the highest work of separation less the cost of its two cuts, which is the potential's less what the bare slabs gain in DFT. Band edges are those of the unstrained bulk crystals in HSE06, plus any spin–orbit shift from r²SCAN in VASP, lined up by the atoms' potentials in each slab's middle, and followed to the interface along any field there.", "check_against_measurements": {"summary": "The valence offsets were compared with published measurements on 103 pairs, whatever face was measured, and the conduction offsets on 40, many of them derived from measured gaps. They were 0.91 and 0.93 eV off (root mean square). Half of the valence offsets were within 0.38 eV, but 19 missed by over 1 eV, and the worst by 3.9 eV. Sorted afterwards, those with a face that is said to be made neutral by a partly filled plane, or with a warning of a field, did no better than predicting no change, and those with a gap of over 6 eV were about 1.2 eV off. The work and the dipole are unchecked. About a fifth of the library was added after this comparison: most of its magnets, ordered alloys and semimetals, every crystal of over 24 atoms, and those with Pr, Nd or a noble gas.", "properties": {"valence offset": {"bar": "missed, with a mean error in a change of 0.92 eV, against a bar of 0.35 and 1.76 for predicting no change", "least_change_taken_as_resolved": "0.95 eV"}, "conduction offset": {"bar": "missed, with a mean error in a change of 0.70 eV, against a bar of 0.35 and 1.42 for predicting no change", "least_change_taken_as_resolved": "0.95 eV"}}}, "known_limit": "Our DFT code often warns that a k-mesh, which is shifted off Γ, lacks the crystal's symmetry. For 107 bulk crystals with that warning, the HSE06 gaps were within 0.1 eV of VASP's. Its effect on the slabs is untested.", "warnings": ["Nothing tests how far the two crystals would react in time, or whether this interface could be grown. Other faces, endings or oxygen contents can give very different values."], "caution": "Some of these results are doubtful; see the notes after them.", "substrate": {"formula": "Ga2O3", "space_group": "R-3c", "lattice_lengths_A": [4.985, 4.985, 13.421], "face": "(0001)", "cells_in_the_ending": 1, "outer_planes_before_relaxing": "Ga, O₃ at 0.8 Å, Ga at 1.6 Å, Ga at 2.2 Å", "on_the_relaxed_bare_face": "each element's outermost atom lies at a depth of 0.0 Å for Ga and 0.1 Å for O", "hse06_gap_eV": 4.63, "r2scan_rvv10_gap_without_spin_orbit_coupling_eV": 3.53, "spin_orbit_coupling_included": true, "bare_ionisation_energy_eV": 7.95, "bare_electron_affinity_eV": 3.31}, "film": {"formula": "ScAlO3", "space_group": "Pnma", "lattice_lengths_A": [5.224, 7.183, 4.926], "face": "(110)", "cells_in_the_ending": 1, "outer_planes_before_relaxing": "Sc, O₂ at 0.4 Å, O at 0.8 Å, Al₂ at 1.4 Å (the cut goes through a plane of ScO₄, and leaves it partly filled, with O₂)", "on_the_relaxed_bare_face": "each element's outermost atom lies at a depth of 0.0 Å for O, 0.2 Å for Sc and 1.4 Å for Al", "note": "The lattice lengths are the unstrained crystal's, and the bare levels the strained film's.", "hse06_gap_eV": 6.54, "r2scan_rvv10_gap_without_spin_orbit_coupling_eV": 5.15, "spin_orbit_coupling_included": false, "bare_ionisation_energy_eV": 7.36, "bare_electron_affinity_eV": 0.82}, "fit": "1 cell of ScAlO₃(110) on 2 of Ga₂O₃(0001), with [001] along [1-210], in 43.1 Å² and 170 atoms; the film is strained by +1.2% and −2.8% in the plane and +0.5% along its normal", "values": {"valence_offset_eV": -0.29, "conduction_offset_eV": 1.61, "work_of_separation_J_per_m2": 2.01, "shortest_distance_across_A": 1.9, "interface_dipole_eV": -0.88, "alignment": "straddling (type I), with the lower conduction edge in Ga₂O₃ and the higher valence edge in Ga₂O₃"}, "standard_errors": {}, "definitions": {"valence_offset_eV": "The film's valence edge less the substrate's.", "conduction_offset_eV": "The film's conduction edge less the substrate's.", "work_of_separation_J_per_m2": "The energy to part the interface into two relaxed slabs, with the film still strained.", "shortest_distance_across_A": "The shortest distance between an atom of the substrate and one of the film.", "interface_dipole_eV": "How far joining raises the film's levels against the substrate's, from where a common vacuum level puts them."}, "search": ["the learned potential PET-MAD, with D3's dispersion, relaxed 64 placings of 2 pairs of endings, and has a work of separation of 2.03 J/m² for this one", "Ga₂O₃ ends, before relaxing and in one cell of its face, in Ga, O₃ at 0.8 Å, Ga at 1.6 Å, Ga at 2.2 Å", "ScAlO₃ ends, before relaxing and in one cell of its face, in Sc, O₂ at 0.4 Å, O at 0.8 Å, Al₂ at 1.4 Å (the cut goes through a plane of ScO₄, and leaves it partly filled, with O₂)"], "other_endings": ["in the same DFT with ScAlO₃ ending in O₂, ScO at 0.6 Å, Al₂ at 1.2 Å, ScO at 1.9 Å (the cut goes through a plane of ScO₃, and leaves it partly filled, with O₂), which ranks 0.22 J/m² behind: valence offset +0.01 eV, conduction offset +1.91 eV, dipole +0.58 eV and work of separation 1.83 J/m², with a bare ionisation energy of 8.52 eV for ScAlO₃ and O–Ga nearest across (its joined cell's furthest atom, of O, moved 1.47 Å; less sure, for a rearranged joined cell and the start of a reaction or of mixing)"], "bonding": "shortest distance across 1.90 Å (O–Ga, the film's atom first); contacts within 1.17 times their covalent radii and 0.7 Å of both atoms' shortest: O–Ga 4.6 per nm² at 1.90–1.93 Å, Sc–O 7.0 per nm² at 2.12–2.32 Å", "structure": {"cell_A": [[4.985, 0.0, 0.0], [0.0, 8.635, 0.0], [0.0, 0.0, 50.4]], "symbols": "Ga O O O Ga Ga O O O Ga Ga O O O Ga Ga O O O Ga Ga O O O Ga Ga O O O Ga Ga O O O Ga Ga O O O Ga Ga O O O Ga Ga O O O Ga Ga O O O Ga Ga O O O Ga Ga O O O Ga Ga O O O Ga Ga O O O Ga Ga O O O Ga Sc O O O Al Al O Sc O O O O Sc O Al Al O Sc O O O O Sc O Al Al O Sc O O O O Sc O Al Al O Sc O O O O Sc O Al Al O Sc O O O O Sc O Al Al O Sc O O O O Sc O Al Al O Sc O O O O Sc O Al Al O Sc O O O O Sc O Al Al O O O Sc", "substrate_atoms": 80, "positions_from_the_learned_potential_A": [[4.99, 2.88, 6.72], [1.77, 2.94, 6.86], [4.05, 4.38, 6.86], [4.15, 1.32, 6.86], [2.49, 1.44, 7.75], [2.49, 4.32, 8.1], [3.26, 2.78, 9.1], [0.95, 1.43, 9.1], [3.27, 0.11, 9.1], [4.98, 2.88, 9.95], [2.49, 1.44, 10.52], [4.23, 1.57, 11.35], [1.51, 2.88, 11.35], [4.23, 4.19, 11.35], [2.49, 4.32, 12.17], [4.99, 2.88, 12.76], [0.76, 1.31, 13.58], [0.98, 4.32, 13.58], [3.25, 3.01, 13.58], [2.49, 1.44, 14.41], [2.49, 4.32, 15.0], [1.74, 0.13, 15.82], [4.01, 1.44, 15.82], [1.74, 2.75, 15.82], [4.99, 2.88, 16.64], [2.49, 1.44, 17.23], [0.76, 4.19, 18.07], [3.47, 2.88, 18.04], [0.76, 1.57, 18.06], [2.5, 4.32, 18.85], [0.0, 2.85, 19.48], [1.73, 2.98, 20.34], [3.99, 4.31, 20.25], [4.19, 1.33, 20.31], [2.48, 1.45, 21.34], [2.47, 4.31, 21.65], [3.21, 2.89, 22.66], [0.91, 1.34, 22.59], [3.28, 0.12, 22.44], [0.02, 2.82, 23.07], [2.49, 7.2, 6.72], [4.26, 7.26, 6.86], [1.55, 0.06, 6.86], [1.66, 5.63, 6.86], [4.98, 5.76, 7.75], [4.98, 0.0, 8.1], [0.77, 7.09, 9.1], [3.44, 5.75, 9.1], [0.78, 4.42, 9.1], [2.49, 7.2, 9.95], [4.99, 5.76, 10.52], [1.74, 5.89, 11.35], [4.01, 7.2, 11.35], [1.74, 8.51, 11.35], [4.99, 8.64, 12.17], [2.49, 7.2, 12.76], [3.25, 5.63, 13.58], [3.47, 8.64, 13.58], [0.76, 7.33, 13.58], [4.99, 5.76, 14.41], [4.99, 8.64, 15.0], [4.23, 4.45, 15.82], [1.51, 5.76, 15.82], [4.23, 7.07, 15.82], [2.49, 7.2, 16.64], [4.99, 5.76, 17.23], [3.25, 8.51, 18.06], [0.98, 7.2, 18.05], [3.25, 5.89, 18.05], [0.0, 0.01, 18.88], [2.48, 7.23, 19.46], [4.23, 7.29, 20.28], [1.5, 0.0, 20.31], [1.73, 5.65, 20.29], [4.97, 5.73, 21.08], [4.97, 8.62, 21.66], [0.71, 7.11, 22.64], [3.44, 5.73, 22.48], [0.7, 4.46, 22.43], [2.5, 7.23, 23.07], [4.34, 5.99, 43.43], [4.72, 4.09, 43.68], [2.35, 5.91, 43.26], [3.73, 8.03, 43.01], [2.16, 7.48, 42.3], [4.58, 3.14, 42.26], [0.49, 6.49, 41.79], [1.94, 4.86, 41.52], [1.44, 0.35, 41.66], [3.69, 1.88, 41.4], [1.14, 2.99, 41.39], [3.91, 4.46, 41.18], [4.51, 8.63, 41.22], [2.96, 6.83, 40.79], [4.52, 5.98, 40.2], [2.07, 1.64, 40.45], [1.04, 5.05, 39.68], [4.63, 3.24, 39.48], [0.15, 7.53, 39.43], [3.0, 0.41, 39.29], [0.55, 1.43, 39.26], [2.64, 2.94, 39.1], [2.12, 7.23, 38.91], [3.58, 5.39, 38.73], [2.05, 4.47, 38.18], [4.54, 0.18, 38.23], [0.51, 3.55, 37.62], [1.96, 1.78, 37.42], [1.45, 6.02, 37.32], [3.58, 7.53, 37.15], [1.09, 8.57, 37.12], [3.95, 1.44, 36.95], [4.45, 5.68, 36.85], [3.0, 3.9, 36.65], [4.54, 2.98, 36.07], [2.04, 7.3, 36.07], [1.09, 2.06, 35.49], [4.62, 0.29, 35.3], [0.14, 4.53, 35.19], [2.99, 6.03, 35.02], [0.5, 7.07, 35.0], [2.63, 8.58, 34.83], [2.13, 4.18, 34.73], [3.58, 2.41, 34.53], [2.04, 1.49, 33.95], [4.54, 5.81, 33.95], [0.51, 0.57, 33.37], [1.96, 7.43, 33.17], [1.45, 3.03, 33.07], [3.58, 4.54, 32.9], [1.09, 5.58, 32.88], [3.95, 7.09, 32.7], [4.45, 2.69, 32.6], [3.0, 0.92, 32.41], [4.54, 8.63, 31.83], [2.04, 4.31, 31.83], [1.09, 7.71, 31.25], [4.62, 5.94, 31.05], [0.14, 1.54, 30.95], [2.99, 3.05, 30.78], [0.5, 4.09, 30.76], [2.63, 5.59, 30.58], [2.13, 1.2, 30.48], [3.58, 8.06, 30.28], [2.04, 7.13, 29.71], [4.54, 2.81, 29.68], [0.52, 6.21, 29.15], [1.98, 4.4, 28.97], [1.44, 0.05, 28.83], [3.56, 1.57, 28.67], [1.09, 2.57, 28.6], [3.96, 4.09, 28.46], [4.44, 8.37, 28.45], [3.05, 6.53, 28.2], [4.58, 5.63, 27.62], [2.01, 1.35, 27.48], [1.14, 4.74, 27.06], [4.56, 2.99, 26.74], [0.22, 7.18, 26.71], [2.97, 0.02, 26.69], [0.41, 1.11, 26.45], [2.67, 2.61, 26.25], [2.24, 6.75, 26.33], [3.65, 5.03, 26.02], [2.0, 4.12, 25.57], [4.42, 8.48, 25.73], [0.41, 3.45, 24.82], [1.68, 5.71, 24.67], [3.65, 7.38, 24.61], [4.78, 5.58, 24.12]], "relaxed_positions_A": [[4.99, 2.88, 6.72], [1.77, 2.94, 6.86], [4.05, 4.38, 6.86], [4.15, 1.32, 6.86], [2.49, 1.44, 7.75], [2.49, 4.32, 8.1], [3.26, 2.78, 9.1], [0.95, 1.43, 9.1], [3.27, 0.11, 9.1], [4.98, 2.88, 9.95], [2.49, 1.44, 10.52], [4.23, 1.57, 11.35], [1.51, 2.88, 11.35], [4.23, 4.19, 11.35], [2.49, 4.32, 12.17], [4.99, 2.88, 12.76], [0.76, 1.31, 13.58], [0.98, 4.32, 13.58], [3.25, 3.01, 13.58], [2.49, 1.44, 14.41], [2.49, 4.32, 15.0], [1.74, 0.13, 15.82], [4.01, 1.44, 15.82], [1.74, 2.75, 15.82], [4.99, 2.88, 16.64], [2.49, 1.44, 17.23], [0.76, 4.19, 18.06], [3.47, 2.88, 18.04], [0.76, 1.57, 18.06], [2.5, 4.32, 18.84], [0.0, 2.85, 19.47], [1.73, 2.98, 20.33], [3.99, 4.31, 20.25], [4.19, 1.33, 20.3], [2.48, 1.45, 21.33], [2.47, 4.3, 21.63], [3.22, 2.89, 22.64], [0.92, 1.34, 22.58], [3.28, 0.12, 22.43], [0.03, 2.82, 23.06], [2.49, 7.2, 6.72], [4.26, 7.26, 6.86], [1.55, 0.06, 6.86], [1.66, 5.63, 6.86], [4.98, 5.76, 7.75], [4.98, 0.0, 8.1], [0.77, 7.09, 9.1], [3.44, 5.75, 9.1], [0.78, 4.42, 9.1], [2.49, 7.2, 9.95], [4.99, 5.76, 10.52], [1.74, 5.89, 11.35], [4.01, 7.2, 11.35], [1.74, 8.51, 11.35], [4.99, 8.64, 12.17], [2.49, 7.2, 12.76], [3.25, 5.63, 13.58], [3.47, 8.64, 13.58], [0.76, 7.33, 13.58], [4.99, 5.76, 14.41], [4.99, 8.64, 15.0], [4.23, 4.45, 15.82], [1.51, 5.76, 15.82], [4.23, 7.07, 15.82], [2.49, 7.2, 16.64], [4.99, 5.76, 17.23], [3.25, 8.51, 18.06], [0.98, 7.2, 18.05], [3.25, 5.89, 18.04], [0.0, 0.01, 18.88], [2.48, 7.22, 19.46], [4.23, 7.29, 20.27], [1.5, 0.01, 20.31], [1.73, 5.65, 20.28], [4.97, 5.73, 21.08], [4.98, 8.62, 21.65], [0.72, 7.11, 22.64], [3.44, 5.72, 22.48], [0.72, 4.46, 22.43], [2.5, 7.23, 23.06], [4.33, 6.0, 43.44], [4.72, 4.09, 43.69], [2.35, 5.91, 43.28], [3.73, 8.04, 43.02], [2.15, 7.49, 42.31], [4.57, 3.14, 42.27], [0.49, 6.5, 41.8], [1.93, 4.86, 41.53], [1.43, 0.35, 41.67], [3.69, 1.89, 41.42], [1.13, 3.0, 41.4], [3.91, 4.46, 41.19], [4.51, 8.63, 41.23], [2.95, 6.83, 40.8], [4.52, 5.99, 40.22], [2.07, 1.65, 40.46], [1.04, 5.05, 39.69], [4.62, 3.24, 39.49], [0.14, 7.54, 39.44], [2.99, 0.42, 39.3], [0.54, 1.44, 39.27], [2.63, 2.95, 39.11], [2.11, 7.23, 38.92], [3.57, 5.4, 38.74], [2.04, 4.48, 38.19], [4.53, 0.19, 38.24], [0.5, 3.56, 37.63], [1.95, 1.78, 37.43], [1.45, 6.02, 37.33], [3.58, 7.53, 37.16], [1.08, 8.57, 37.13], [3.94, 1.44, 36.96], [4.44, 5.68, 36.86], [2.99, 3.91, 36.66], [4.53, 2.99, 36.08], [2.04, 7.3, 36.08], [1.08, 2.07, 35.5], [4.62, 0.29, 35.31], [0.13, 4.53, 35.2], [2.99, 6.04, 35.03], [0.5, 7.08, 35.01], [2.63, 8.58, 34.84], [2.13, 4.19, 34.74], [3.58, 2.41, 34.54], [2.04, 1.49, 33.96], [4.53, 5.81, 33.96], [0.5, 0.57, 33.38], [1.95, 7.43, 33.18], [1.45, 3.04, 33.08], [3.58, 4.54, 32.91], [1.08, 5.58, 32.89], [3.94, 7.09, 32.72], [4.44, 2.7, 32.62], [2.99, 0.92, 32.42], [4.53, 8.64, 31.84], [2.04, 4.32, 31.84], [1.08, 7.72, 31.26], [4.62, 5.94, 31.06], [0.13, 1.54, 30.96], [2.99, 3.05, 30.79], [0.5, 4.09, 30.77], [2.63, 5.6, 30.6], [2.13, 1.2, 30.49], [3.58, 8.06, 30.3], [2.03, 7.14, 29.72], [4.53, 2.81, 29.69], [0.52, 6.21, 29.15], [1.98, 4.41, 28.97], [1.43, 0.05, 28.84], [3.55, 1.57, 28.68], [1.08, 2.58, 28.61], [3.95, 4.1, 28.47], [4.43, 8.37, 28.45], [3.05, 6.53, 28.21], [4.58, 5.63, 27.62], [2.0, 1.35, 27.49], [1.13, 4.74, 27.07], [4.55, 2.99, 26.73], [0.22, 7.19, 26.72], [2.96, 0.01, 26.71], [0.39, 1.11, 26.46], [2.65, 2.61, 26.26], [2.23, 6.75, 26.33], [3.65, 5.03, 26.03], [1.99, 4.12, 25.57], [4.41, 8.48, 25.73], [0.4, 3.44, 24.82], [1.67, 5.71, 24.68], [3.65, 7.38, 24.62], [4.78, 5.58, 24.12]], "largest_force_eV_per_A": 0.062}, "notes_on_the_results": {"warnings": ["ScAlO₃'s bare levels, and so the dipole, are those of its partly filled plane, and may be far from a real surface's. So may the line-up, where the crystals hardly bond."]}, "run_times": ["structure search with the learned potential PET-MAD and D3 (170 atoms): 530 s on 16 vCPUs (AMD EPYC).", "r²SCAN+rVV10 potentials and edges of a bulk crystal in our DFT code, 2 runs (10 to 20 atoms): 5 s each on 16 vCPUs (AMD EPYC).", "HSE06 band edges of a bulk crystal in our DFT code, 2 runs (10 to 20 atoms): 7 to 11 s each on 16 vCPUs (AMD EPYC).", "r²SCAN+rVV10 relaxation of a slab in our DFT code, 6 runs (80 to 170 atoms): 37 to 733 s each on 16 vCPUs (AMD EPYC, Intel Xeon).", "r²SCAN+rVV10 single point of a slab in our DFT code, 5 runs (80 to 170 atoms): 35 to 428 s each on 16 vCPUs (AMD EPYC, Intel Xeon)."]}